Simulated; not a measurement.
{"formula": "TlBa3US6", "space_group": "R-3c", "property": "phonon spectrum", "method": {"name": "harmonic phonons by finite displacements in r²SCAN+rVV10", "program": "The DFT code for the forces and phonopy 4.13 for the interpolation, with our own scripts for the force constants and sums", "known_error": "In our tests of r²SCAN on magnetic insulators, mostly with a U, the highest optical frequency at Γ, without any longitudinal shift, was typically 1% from the measured one and at worst 35% (17 crystals), and the entropy, which lacks the spins' part, up to 22% too low (4)."}, "notes": ["The force constants are from frozen waves at 4 distinct wavevectors, on a superlattice that is at least 17 Å across.", "The LO–TO splitting is from Born charges and ε∞ found by perturbation theory with PBEsol+U, on the crystal as relaxed in PBEsol+U, with a U of 4 eV on uranium, so the longitudinal modes and the highest frequency are less sure than the rest.", "The sums over the modes are given whether or not the crystal survives to each temperature, and leave out anharmonicity, thermal expansion and the spins' part.", "An instability between the calculated wavevectors could be missed, as could a weak one to a uniform strain.", "The Debye temperature is that of a Debye spectrum with the same mean frequency, and can lie far from the usual one, which rests on the sound waves.", "The dispersion's lines are in the reciprocal axes of the conventional cell, and run from Γ up to the wave that doubles the primitive cell. A point with * is interpolated, which is least sure for the lowest branches, and can make a real mode imaginary. At ζ = 0 the longitudinal modes have their shift for that direction.", "Wavevectors q are in the reciprocal axes of the conventional cell.", "The vibrations are calculated without spin–orbit coupling, which can shift them with such heavy atoms.", "The remaining notes are on the crystal's structure and ground state.", "A partly filled 5f shell has several states in r²SCAN, and a calculation can end in one that is up to 0.1 eV per atom above the lowest, with another gap and another ranking of the magnetic orders.", "The ground state's moments on uranium are the spins alone, without the orbital moments that spin–orbit coupling brings. The real moments on uranium, and their order, may be quite different, or they may vanish.", "r²SCAN puts the filled 5f levels of uranium too high and the empty ones too low, so the real gap may be much wider than r²SCAN's.", "With spin–orbit coupling a gap in r²SCAN+rVV10 is usually too narrow, so it needn't be nearer the real one than the gap without.", "r²SCAN+rVV10 can choose the wrong magnetic order, or give one to a crystal that really has none."], "structure": {"cell": {"a": 12.04, "c": 15.295}, "sites": [["Tl", "6a", 0, 0, 0.25], ["Ba", "18e", 0.3656, 0, 0.25], ["U", "6b", 0, 0, 0], ["S", "36f", 0.0265, 0.191, 0.4021]], "relaxed_in": "r²SCAN+rVV10", "starting_structure": "a guess, made by putting other elements into another crystal's structure, and relaxing or resizing it with learned potentials"}, "values": {"has_imaginary_modes": false, "highest_frequency_cm-1": 335, "optical_frequencies_at_gamma_cm-1": [31, 31, 45, 45, 54, 55, 60, 64, 64, 65, 70, 70, 71, 72, 72, 73, 86, 86, 95, 95, 96, 96, 96, 103, 108, 121, 121, 127, 127, 127, 139, 142, 142, 143, 150, 154, 154, 163, 163, 163, 164, 168, 168, 186, 186, 192, 192, 196, 196, 198, 209, 254, 254, 258, 259, 259, 279, 279, 283, 283, 285, 331, 335], "frequencies_at_zone_boundary_cm-1": {"q = (0, 1/2, 1)": [31, 34, 39, 40, 40, 43, 47, 54, 58, 59, 62, 64, 68, 68, 70, 71, 72, 73, 76, 78, 85, 87, 92, 92, 94, 104, 106, 111, 113, 119, 126, 126, 131, 136, 139, 140, 145, 151, 151, 157, 162, 167, 171, 172, 174, 179, 180, 187, 189, 190, 190, 196, 201, 207, 243, 258, 261, 266, 269, 272, 280, 287, 305, 307, 333, 333], "q = (1/2, 0, 1/2)": [31, 31, 32, 32, 44, 44, 51, 51, 59, 59, 61, 61, 66, 66, 71, 71, 74, 74, 79, 79, 81, 81, 86, 86, 103, 103, 113, 113, 116, 116, 129, 129, 134, 134, 138, 138, 153, 153, 158, 158, 160, 160, 164, 164, 178, 178, 182, 182, 193, 193, 198, 198, 202, 202, 253, 253, 261, 261, 274, 274, 281, 281, 304, 304, 333, 333], "q = (0, 0, 3/2)": [36, 36, 36, 36, 48, 48, 58, 58, 58, 58, 58, 58, 70, 70, 70, 70, 75, 75, 75, 75, 76, 76, 87, 87, 107, 107, 110, 110, 110, 110, 130, 130, 133, 133, 133, 133, 154, 154, 161, 161, 161, 161, 173, 173, 173, 173, 177, 177, 193, 193, 193, 193, 198, 198, 248, 248, 248, 248, 292, 292, 295, 295, 295, 295, 334, 334]}, "dispersion_cm-1": {"(ζ, 0, 0)": {"ζ = 0": [0, 0, 0, 31, 31, 45, 46, 54, 55, 60, 64, 64, 65, 70, 70, 71, 72, 72, 73, 86, 86, 95, 95, 95, 96, 98, 103, 108, 121, 127, 127, 127, 129, 139, 142, 142, 143, 150, 154, 156, 163, 163, 164, 164, 168, 177, 186, 186, 192, 196, 196, 198, 206, 209, 254, 258, 259, 259, 271, 279, 279, 283, 285, 306, 331, 335], "ζ = 3/4*": [33, 34, 37, 38, 40, 45, 53, 55, 58, 58, 61, 65, 67, 67, 68, 74, 74, 76, 76, 79, 81, 82, 84, 88, 99, 108, 110, 111, 113, 117, 127, 129, 131, 135, 137, 138, 147, 151, 154, 160, 162, 167, 168, 170, 176, 176, 184, 184, 187, 189, 193, 197, 197, 206, 243, 252, 254, 258, 278, 281, 288, 290, 302, 303, 334, 334], "ζ = 3/2": [31, 34, 39, 40, 40, 43, 47, 54, 58, 59, 62, 64, 68, 68, 70, 71, 72, 73, 76, 78, 85, 87, 92, 92, 94, 104, 106, 111, 113, 119, 126, 126, 131, 136, 139, 140, 145, 151, 151, 157, 162, 167, 171, 172, 174, 179, 180, 187, 189, 190, 190, 196, 201, 207, 243, 258, 261, 266, 269, 272, 280, 287, 305, 307, 333, 333]}, "(ζ, ζ, 0)": {"ζ = 0": [0, 0, 0, 31, 31, 45, 46, 54, 55, 60, 64, 64, 65, 70, 70, 71, 72, 72, 73, 86, 86, 95, 95, 95, 96, 98, 103, 108, 121, 127, 127, 127, 129, 139, 142, 142, 143, 150, 154, 156, 163, 163, 164, 164, 168, 177, 186, 186, 192, 196, 196, 198, 206, 209, 254, 258, 259, 259, 271, 279, 279, 283, 285, 306, 331, 335], "ζ = 1/3*": [30, 31, 35, 37, 38, 48, 51, 51, 54, 59, 64, 66, 67, 69, 69, 71, 74, 75, 76, 78, 80, 84, 87, 88, 101, 103, 109, 114, 115, 117, 127, 130, 132, 136, 137, 140, 146, 151, 154, 159, 162, 162, 168, 169, 173, 179, 183, 186, 191, 192, 192, 195, 201, 209, 244, 258, 263, 265, 269, 274, 279, 286, 301, 307, 333, 334], "ζ = 1/2": [31, 34, 39, 40, 40, 43, 47, 54, 58, 59, 62, 64, 68, 68, 70, 71, 72, 73, 76, 78, 85, 87, 92, 92, 94, 104, 106, 111, 113, 119, 126, 126, 131, 136, 139, 140, 145, 151, 151, 157, 162, 167, 171, 172, 174, 179, 180, 187, 189, 190, 190, 196, 201, 207, 243, 258, 261, 266, 269, 272, 280, 287, 305, 307, 333, 333]}, "(0, 0, ζ)": {"ζ = 0": [0, 0, 0, 31, 31, 45, 45, 54, 60, 60, 64, 64, 65, 70, 70, 72, 72, 73, 75, 86, 86, 95, 95, 95, 95, 96, 106, 108, 121, 121, 127, 127, 127, 139, 142, 142, 150, 154, 154, 163, 163, 163, 164, 168, 168, 177, 186, 186, 192, 192, 196, 196, 198, 209, 254, 254, 259, 259, 279, 279, 283, 283, 285, 309, 331, 335], "ζ = 3/4*": [32, 32, 36, 36, 43, 44, 44, 56, 58, 59, 62, 62, 67, 67, 67, 70, 71, 71, 81, 81, 83, 89, 89, 90, 101, 101, 108, 109, 119, 119, 127, 129, 131, 131, 137, 137, 150, 155, 155, 158, 162, 162, 172, 173, 173, 182, 183, 183, 187, 187, 196, 196, 196, 203, 248, 248, 254, 254, 283, 284, 284, 295, 295, 305, 333, 335], "ζ = 3/2": [36, 36, 36, 36, 48, 48, 58, 58, 58, 58, 58, 58, 70, 70, 70, 70, 75, 75, 75, 75, 76, 76, 87, 87, 107, 107, 110, 110, 110, 110, 130, 130, 133, 133, 133, 133, 154, 154, 161, 161, 161, 161, 173, 173, 173, 173, 177, 177, 193, 193, 193, 193, 198, 198, 248, 248, 248, 248, 292, 292, 295, 295, 295, 295, 334, 334]}}, "density_of_states": {"bin_width_cm-1": 20, "percent_of_modes": [0, 6, 8, 15, 7, 8, 9, 7, 9, 10, 2, 0, 4, 5, 4, 2, 3]}, "mean_frequency_cm-1": 144, "mean_frequency_by_element_cm-1": {"Tl": 47, "Ba": 83, "U": 116, "S": 196}, "debye_temperature_of_the_mean_frequency_K": 277, "widest_gap_cm-1": 33, "branch_groups": [{"branches": 54, "range_cm-1": [0, 210], "kinetic_energy_percent": {"S": 46, "Ba": 33, "Tl": 11}}, {"branches": 10, "range_cm-1": [243, 309], "kinetic_energy_percent": {"S": 91}}, {"branches": 2, "range_cm-1": [331, 335], "kinetic_energy_percent": {"S": 100}}], "zero_point_energy_meV_per_atom": 26.8, "vibrational_free_energy_meV_per_atom": {"50 K": 26, "100 K": 20, "200 K": -5, "298 K": -40, "600 K": -192, "1000 K": -454}, "vibrational_entropy_J_per_K_mol_atoms": {"50 K": 6.5, "100 K": 16.0, "200 K": 30.0, "298 K": 39.3, "600 K": 56.2, "1000 K": 68.9}, "isochoric_heat_capacity_J_per_K_mol_atoms": {"50 K": 10.0, "100 K": 17.4, "200 K": 22.4, "298 K": 23.7, "600 K": 24.6, "1000 K": 24.8}, "isochoric_specific_heat_at_298_K_J_per_g_K": 0.249, "mean_on_site_force_constant_N_per_m": {"Tl": 33, "Ba": 64, "U": 270, "S": 81}, "rms_displacement_along_one_axis_at_298_K_Å": {"Tl": 0.151, "Ba": 0.108, "U": 0.083, "S": 0.111}, "rms_displacement_along_one_axis_at_0_K_Å": {"Tl": 0.045, "Ba": 0.041, "U": 0.03, "S": 0.057}, "rms_displacement_by_axis_at_298_K_Å": {"Tl": {"c": 0.118, "perpendicular to c": 0.165}, "Ba": {"c": 0.111, "perpendicular to c": 0.106}, "U": {"c": 0.087, "perpendicular to c": 0.081}, "S": {"c": 0.11, "perpendicular to c": 0.112}}}, "ground_state": {"method": "r²SCAN+rVV10", "program": "dft", "energy_above_hull_meV_per_atom": 0, "magnetic_order": "antiferromagnetic"}, "notes_on_the_results": {"notes": ["The optical frequencies at Γ are without the shift of the longitudinal modes, which takes none above the highest.", "The zone's boundary is listed only where a wave doubles the cell. The softest mode there has 82% of its kinetic energy on Tl and 11% on Ba, and moves the atoms mostly perpendicular to c. Tl moves furthest.", "The forces are those of its calculated antiferromagnetic order at 0 K.", "The remaining notes are on the crystal's structure and ground state.", "The spins lie 7.4 Å or more apart and hardly couple, so they would be paramagnetic at all but the lowest temperatures."]}, "run_times": {"this_property": ["r²SCAN+rVV10 single point, 57 runs (spin-polarised): from 88 s (22 atoms, 4×4×4 k-mesh) to 34 min (44 atoms, 32 k-points) on 16 vCPUs (Intel Xeon), summing to 15 h.", "PBEsol+U single point, 4 runs (22 atoms, 3×3×3 k-mesh, spin-polarised): from 51 s (light settings) to 81 s on 4 vCPUs (Intel Xeon), summing to 4.4 min.", "PBEsol+U single point (22 atoms, 81 k-points, spin-polarised): 82 s on 16 vCPUs (Intel Xeon).", "PBEsol+U search for the lowest filling of the orbitals, 2 runs (22 atoms, 4 k-points, spin-polarised, light settings): 29 to 31 s each on 4 vCPUs (Intel Xeon).", "PBEsol+U relaxation (22 atoms, 3×3×3 k-mesh, spin-polarised, 6 steps): 85 s on 16 vCPUs (Intel Xeon).", "PBEsol+U single point with band energies, 5 runs (22 atoms, 81 k-points, spin-polarised): from 36 s (bands at 19 k-points) to 69 s (bands at 36 k-points) on 16 vCPUs (Intel Xeon), summing to 4.0 min.", "PBEsol+U DFPT permittivity and Born charges with their ground state (22 atoms, 50 k-points, 144-point k-mesh for the field's response in a reduced basis, spin-polarised): 14 min on 16 vCPUs (Intel Xeon).", "phonopy, phonon spectrum and thermal properties from given force constants (22 atoms): 4 s on 4 vCPUs (AMD EPYC).", "phonopy, phonon density of states from given force constants (22 atoms): 2 s on 4 vCPUs (AMD EPYC).", "phonopy, phonon dispersion from given force constants (22 atoms): 2 s on 4 vCPUs (AMD EPYC).", "Together these used 246 vCPU-hours."]}}